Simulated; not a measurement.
{"series": "Paramagnetic pairs with a vacancy of P in zinc-blende GaP, at the charge -1", "what_changes": "its partner (a small v is a vacancy)", "about": "These values are gathered from the members' own records, and the series may have further members that aren't given here. A pair of members is compared in the methods that have both. The methods disagree on it if two put it in opposite orders, each by more than any stated margin, and it's otherwise too close to tell if one is within that margin. Signs are counted likewise. A percentage is null where the mean size is within the margin. Agreement between methods doesn't show that they're right.", "quantities": [{"quantity": "the principal hyperfine coupling of ⁶⁹Ga, for the shell and along the axis where it's largest in HSE06, in MHz", "methods_and_checks": ["These are calculated by DFT in VASP, in HSE06, a dielectric-dependent PBE0, r²SCAN and PBEsol, all at HSE06's static structure, with no spin–orbit coupling. Even in the hybrids, a small isotropic part can be off by tens of per cent or more for that reason, as each record's tests on radicals show. Each cell has one k-point. For the same spin density a coupling goes as 1/S. Against measured couplings, HSE06's median error in size was 7% for nuclei other than transition-metal guests' own, which passed our check, and 39% for those, which missed it: d³ and d⁵ ions were too small, and the d⁷ and d⁸ ions of Co, Ni and Cu too large."], "members": [{"member": "Cd_Ga, S = 1/2", "note": "In PBEsol this coupling differs between the one k-point and a mesh by 12% of the larger.", "HSE06": 2024.0, "DD-PBE0": 1907.0, "r²SCAN": 1946.0, "PBEsol": 1746.0}, {"member": "H_i, S = 1/2", "HSE06": 2556.0, "DD-PBE0": 2396.0, "r²SCAN": 2449.0, "PBEsol": 2149.0}, {"member": "Mg_Ga, S = 1/2", "HSE06": 1981.0, "DD-PBE0": 1866.0, "r²SCAN": 1909.0, "PBEsol": 1725.0}, {"member": "Si_Ga, S = 1/2", "note": "perhaps not the lowest state", "HSE06": 2487.0, "DD-PBE0": 2311.0, "r²SCAN": 2366.0, "PBEsol": 2052.0}, {"member": "Zn_Ga, S = 1/2", "HSE06": 2373.0, "DD-PBE0": 2233.0, "r²SCAN": 2289.0, "PBEsol": 2025.0}, {"member": "v_Ga, S = 1/2", "note": "never the lowest charge", "HSE06": 338.0, "DD-PBE0": 318.0, "r²SCAN": 339.0, "PBEsol": 284.0}], "agreement": {"margin": 1.0, "all methods": {"on_each_member's_sign": {"agree": 6, "disagree": 0}, "on_each_pair's_order": {"agree": 15, "disagree": 0}}, "DD-PBE0 against HSE06": {"on_each_member's_sign": {"agree": 6, "disagree": 0}, "on_each_pair's_order": {"agree": 15, "disagree": 0}, "mean_difference": -121.0, "mean_absolute_difference_as_percent_of_the_mean_size": 6.2, "mean_absolute_difference_in_changes_between_members_as_percent_of_their_mean_size": 7.2}, "r²SCAN against HSE06": {"on_each_member's_sign": {"agree": 6, "disagree": 0}, "on_each_pair's_order": {"agree": 15, "disagree": 0}, "mean_difference": -76.8, "mean_absolute_difference_as_percent_of_the_mean_size": 3.9, "mean_absolute_difference_in_changes_between_members_as_percent_of_their_mean_size": 5.6}, "PBEsol against HSE06": {"on_each_member's_sign": {"agree": 6, "disagree": 0}, "on_each_pair's_order": {"agree": 15, "disagree": 0}, "mean_difference": -296.0, "mean_absolute_difference_as_percent_of_the_mean_size": 15.1, "mean_absolute_difference_in_changes_between_members_as_percent_of_their_mean_size": 18.7}}}, {"quantity": "the principal hyperfine coupling of ³¹P, for the shell and along the axis where it's largest in HSE06, in MHz", "methods_and_checks": ["These are calculated by DFT in VASP, in HSE06, a dielectric-dependent PBE0, r²SCAN and PBEsol, all at HSE06's static structure, with no spin–orbit coupling. Even in the hybrids, a small isotropic part can be off by tens of per cent or more for that reason, as each record's tests on radicals show. Each cell has one k-point. For the same spin density a coupling goes as 1/S. Against measured couplings, HSE06's median error in size was 7% for nuclei other than transition-metal guests' own, which passed our check, and 39% for those, which missed it: d³ and d⁵ ions were too small, and the d⁷ and d⁸ ions of Co, Ni and Cu too large."], "members": [{"member": "Cd_Ga, S = 1/2", "HSE06": 166.0, "DD-PBE0": 160.0, "r²SCAN": 171.0, "PBEsol": 153.0}, {"member": "H_i, S = 1/2", "HSE06": 239.0, "DD-PBE0": 230.0, "r²SCAN": 246.0, "PBEsol": 217.0}, {"member": "Mg_Ga, S = 1/2", "HSE06": 173.0, "DD-PBE0": 168.0, "r²SCAN": 182.0, "PBEsol": 161.0}, {"member": "Si_Ga, S = 1/2", "note": "perhaps not the lowest state", "HSE06": 195.0, "DD-PBE0": 189.0, "r²SCAN": 202.0, "PBEsol": 180.0}, {"member": "Zn_Ga, S = 1/2", "HSE06": 159.0, "DD-PBE0": 154.0, "r²SCAN": 165.0, "PBEsol": 146.0}, {"member": "v_Ga, S = 1/2", "note": "never the lowest charge", "HSE06": 44.4, "DD-PBE0": 40.8, "r²SCAN": 50.9, "PBEsol": 36.0}], "agreement": {"margin": 1.0, "all methods": {"on_each_member's_sign": {"agree": 6, "disagree": 0}, "on_each_pair's_order": {"agree": 15, "disagree": 0}}, "DD-PBE0 against HSE06": {"on_each_member's_sign": {"agree": 6, "disagree": 0}, "on_each_pair's_order": {"agree": 15, "disagree": 0}, "mean_difference": -5.77, "mean_absolute_difference_as_percent_of_the_mean_size": 3.5, "mean_absolute_difference_in_changes_between_members_as_percent_of_their_mean_size": 2.8}, "r²SCAN against HSE06": {"on_each_member's_sign": {"agree": 6, "disagree": 0}, "on_each_pair's_order": {"agree": 15, "disagree": 0}, "mean_difference": 6.75, "mean_absolute_difference_as_percent_of_the_mean_size": 4.1, "mean_absolute_difference_in_changes_between_members_as_percent_of_their_mean_size": 2.2}, "PBEsol against HSE06": {"on_each_member's_sign": {"agree": 6, "disagree": 0}, "on_each_pair's_order": {"agree": 15, "disagree": 0}, "mean_difference": -13.9, "mean_absolute_difference_as_percent_of_the_mean_size": 8.5, "mean_absolute_difference_in_changes_between_members_as_percent_of_their_mean_size": 7.1}}}]}